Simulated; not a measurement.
{"material": "R-3c LaAlO₃(10-14) on Pnnm RuSb₂(110)", "family": "junctions of semiconductors and insulators", "design": {"substrate": "RuSb2", "film": "LaAlO3", "fit": 1}, "method": "One abrupt interface between two stoichiometric slabs in vacuum, at 0 K, with the film strained to the substrate. Indices are on the axes of each space group's standard setting. Each crystal was relaxed beforehand in r²SCAN+rVV10 in VASP. The learned potential PET-MAD ranked its faces and endings, and with D3 chose the arrangement, and but for magnetic metals and some other magnets set the film's thinning and inner displacements and each slab's far face, which DFT holds as they are. r²SCAN+rVV10 in our DFT code (PAW, 480 eV, dipole correction) relaxed up to 6 Å on each side of the interface, and the same atoms of each slab alone, for up to three pairs of endings. The values are those of the pair with the highest work of separation less the cost of its two cuts, which is the potential's less what the bare slabs gain in DFT. Band edges are those of the unstrained bulk crystals in HSE06, plus any spin–orbit shift from r²SCAN in VASP, lined up by the atoms' potentials in each slab's middle, and followed to the interface along any field there.", "check_against_measurements": {"summary": "The valence offsets were compared with published measurements on 103 pairs, whatever face was measured, and the conduction offsets on 40, many of them derived from measured gaps. They were 0.91 and 0.93 eV off (root mean square). Half of the valence offsets were within 0.38 eV, but 19 missed by over 1 eV, and the worst by 3.9 eV. Sorted afterwards, those with a face that is said to be made neutral by a partly filled plane, or with a warning of a field, did no better than predicting no change, and those with a gap of over 6 eV were about 1.2 eV off. The work and the dipole are unchecked. About a fifth of the library was added after this comparison: most of its magnets, ordered alloys and semimetals, every crystal of over 24 atoms, and those with Pr, Nd or a noble gas.", "properties": {"valence offset": {"bar": "missed, with a mean error in a change of 0.92 eV, against a bar of 0.35 and 1.76 for predicting no change", "least_change_taken_as_resolved": "0.95 eV"}, "conduction offset": {"bar": "missed, with a mean error in a change of 0.70 eV, against a bar of 0.35 and 1.42 for predicting no change", "least_change_taken_as_resolved": "0.95 eV"}}}, "warnings": ["Nothing tests how far the two crystals would react in time, or whether this interface could be grown. Other faces, endings or oxygen contents can give very different values."], "caution": "Some of these results are doubtful; see the notes after them.", "substrate": {"formula": "RuSb2", "space_group": "Pnnm", "lattice_lengths_A": [5.96, 6.696, 3.201], "face": "(110)", "cells_in_the_ending": 1, "outer_planes_before_relaxing": "Sb, Sb at 1.3 Å, Ru₂ at 2.0 Å, Sb at 2.8 Å", "on_the_relaxed_bare_face": "each element's outermost atom lies at a depth of 0.0 Å for Sb and 2.1 Å for Ru", "hse06_gap_eV": 0.52, "r2scan_rvv10_gap_without_spin_orbit_coupling_eV": 0.17, "spin_orbit_coupling_included": true, "bare_ionisation_energy_eV": 5.05, "bare_electron_affinity_eV": 4.53}, "film": {"formula": "LaAlO3", "space_group": "R-3c", "lattice_lengths_A": [5.35, 5.35, 13.066], "face": "(10-14)", "cells_in_the_ending": 1, "outer_planes_before_relaxing": "O₂, La₂Al₂O₂ at 1.3 Å, O₄ at 2.6 Å (the cut goes through a plane of O₄, and leaves it partly filled, with O₂)", "on_the_relaxed_bare_face": "each element's outermost atom lies at a depth of 0.0 Å for O, 0.9 Å for La and 1.1 Å for Al", "note": "The lattice lengths are the unstrained crystal's, and the bare levels the strained film's.", "hse06_gap_eV": 5.24, "r2scan_rvv10_gap_without_spin_orbit_coupling_eV": 4.34, "spin_orbit_coupling_included": true, "bare_ionisation_energy_eV": 7.38, "bare_electron_affinity_eV": 2.13}, "fit": "2 cells of LaAlO₃(10-14) on 3 of RuSb₂(110), with [12-3-1] along [1-11], in 86.1 Å² and 230 atoms; the film is strained by +3.7% and +2.6% in the plane and −1.3% along its normal", "values": {"valence_offset_eV": -3.07, "conduction_offset_eV": 1.65, "work_of_separation_J_per_m2": 0.62, "shortest_distance_across_A": 2.1, "interface_dipole_eV": -0.74, "alignment": "straddling (type I), with the lower conduction edge in RuSb₂ and the higher valence edge in RuSb₂"}, "standard_errors": {}, "definitions": {"valence_offset_eV": "The film's valence edge less the substrate's.", "conduction_offset_eV": "The film's conduction edge less the substrate's.", "work_of_separation_J_per_m2": "The energy to part the interface into two relaxed slabs, with the film still strained.", "shortest_distance_across_A": "The shortest distance between an atom of the substrate and one of the film.", "interface_dipole_eV": "How far joining raises the film's levels against the substrate's, from where a common vacuum level puts them."}, "search": ["the learned potential PET-MAD, with D3's dispersion, relaxed 48 placings of 3 pairs of endings, and has a work of separation of 0.73 J/m² for this one", "RuSb₂ ends, before relaxing and in one cell of its face, in Sb, Sb at 1.3 Å, Ru₂ at 2.0 Å, Sb at 2.8 Å", "LaAlO₃ ends, before relaxing and in one cell of its face, in O₂, La₂Al₂O₂ at 1.3 Å, O₄ at 2.6 Å (the cut goes through a plane of O₄, and leaves it partly filled, with O₂)"], "other_endings": ["in the same DFT with LaAlO₃ ending in O₂, La₂Al₂O₂ at 1.4 Å, O₄ at 2.7 Å (the cut goes through a plane of O₄, and leaves it partly filled, with O₂), which ranks 0.10 J/m² behind: valence offset −3.25 eV, conduction offset +1.47 eV, dipole −0.99 eV and work of separation 0.68 J/m², with a bare ionisation energy of 7.32 eV for LaAlO₃ and O–Sb nearest across (its joined cell's furthest atom, of Sb, moved 1.48 Å; less sure, for next to no gap in the joined cell, states deep in a bare slab's gap and a rearranged joined cell)", "in the same DFT with LaAlO₃ ending in O₂, La₂Al₂O₂ at 1.4 Å, O₄ at 2.7 Å (the cut goes through a plane of O₄, and leaves it partly filled, with O₂), which ranks 0.17 J/m² behind: valence offset −3.04 eV, conduction offset +1.68 eV, dipole −0.56 eV and work of separation 0.62 J/m², with a bare ionisation energy of 7.54 eV for LaAlO₃ and O–Sb nearest across (its joined cell's furthest atom, of Sb, moved 1.13 Å; less sure, for next to no gap in the joined cell and states deep in a bare slab's gap)"], "bonding": "shortest distance across 2.10 Å (O–Sb, the film's atom first); contacts within 1.17 times their covalent radii and 0.7 Å of both atoms' shortest: O–Sb 2.3 per nm² at 2.10–2.15 Å, La–Sb 3.5 per nm² at 3.58–3.91 Å", "structure": {"cell_A": [[3.201, 8.964, 0.0], [-9.604, 0.0, 0.0], [0.0, 0.0, 56.0]], "symbols": "Sb Sb Ru Ru Sb Sb Sb Sb Ru Ru Sb Sb Sb Sb Ru Ru Sb Sb Sb Sb Ru Ru Sb Sb Sb Sb Ru Ru Sb Sb Sb Sb Ru Ru Sb Sb Sb Sb Ru Ru Sb Sb Sb Sb Ru Ru Sb Sb Sb Sb Ru Ru Sb Sb Sb Sb Ru Ru Sb Sb Sb Sb Ru Ru Sb Sb Sb Sb Ru Ru Sb Sb Sb Sb Ru Ru Sb Sb Sb Sb Ru Ru Sb Sb Sb Sb Ru Ru Sb Sb O O La La Al Al O O O O O O La La Al Al O O O O O O La La Al Al O O O O O O La La Al Al O O O O O O La La Al Al O O O O O O La La Al Al O O O O O O La La Al Al O O O O O O La La Al Al O O O O O O La La Al Al O O O O O O La La Al Al O O O O O O La La Al Al O O O O O O La La Al Al O O O O O O La La Al Al O O O O O O La La Al Al O O O O", "substrate_atoms": 90, "positions_from_the_learned_potential_A": [[-6.4, 3.89, 7.61], [-4.8, 8.89, 8.56], [-6.4, 6.93, 9.33], [-4.8, 2.45, 9.24], [-4.8, 4.99, 10.14], [-6.4, 1.89, 11.3], [-6.4, 8.0, 11.7], [-4.8, 4.89, 12.97], [-6.4, 2.92, 13.75], [-4.8, 7.4, 13.75], [-4.8, 0.95, 14.54], [-6.4, 6.85, 15.8], [-6.4, 3.99, 16.16], [-4.8, 0.93, 17.42], [-6.4, 7.92, 18.21], [-4.8, 3.44, 18.21], [-4.8, 5.96, 18.99], [-6.4, 2.89, 20.25], [-6.4, 0.03, 20.61], [-4.8, 5.93, 21.87], [-6.4, 3.96, 22.66], [-4.8, 8.44, 22.66], [-4.8, 1.99, 23.44], [-6.4, 7.83, 24.7], [-6.41, 5.0, 25.09], [-4.88, 1.86, 26.23], [-3.22, 8.86, 27.05], [-4.78, 4.39, 27.06], [-4.78, 6.9, 27.92], [-6.28, 3.44, 28.96], [-3.2, 3.89, 7.61], [-1.6, 8.89, 8.56], [-3.2, 6.93, 9.33], [-1.6, 2.45, 9.24], [-1.6, 4.99, 10.14], [-3.2, 1.89, 11.3], [-3.2, 8.0, 11.7], [-1.6, 4.89, 12.97], [-3.2, 2.92, 13.75], [-1.6, 7.4, 13.75], [-1.6, 0.95, 14.54], [-3.2, 6.85, 15.8], [-3.2, 3.99, 16.16], [-1.6, 0.93, 17.42], [-3.2, 7.92, 18.21], [-1.6, 3.44, 18.21], [-1.6, 5.96, 18.99], [-3.2, 2.89, 20.25], [-3.2, 0.03, 20.61], [-1.6, 5.93, 21.87], [-3.2, 3.96, 22.66], [-1.6, 8.44, 22.66], [-1.6, 1.99, 23.44], [-3.19, 7.84, 24.71], [-3.19, 5.01, 25.06], [-1.53, 1.86, 26.26], [-3.22, 0.03, 27.12], [-1.64, 4.41, 27.11], [-1.64, 6.97, 28.17], [-3.23, 2.87, 28.65], [0.0, 3.89, 7.61], [1.6, 8.89, 8.56], [0.0, 6.93, 9.33], [-8.0, 2.45, 9.24], [1.6, 4.99, 10.14], [0.0, 1.89, 11.3], [0.0, 8.0, 11.7], [1.6, 4.89, 12.97], [-0.0, 2.92, 13.75], [1.6, 7.4, 13.75], [-8.0, 0.95, 14.54], [0.0, 6.85, 15.8], [-0.0, 3.99, 16.16], [-8.0, 0.93, 17.42], [-0.0, 7.92, 18.21], [-8.0, 3.44, 18.21], [1.6, 5.96, 18.99], [-0.0, 2.89, 20.25], [-0.0, 0.03, 20.61], [1.6, 5.93, 21.87], [-0.0, 3.96, 22.66], [1.6, 8.44, 22.66], [-8.0, 1.99, 23.44], [-0.01, 7.88, 24.75], [-0.01, 5.02, 25.12], [-7.99, 1.91, 26.34], [-6.36, 8.86, 27.03], [-7.99, 4.5, 27.19], [1.59, 7.02, 27.95], [-0.05, 3.4, 28.91], [-3.66, 2.15, 48.39], [-2.43, 7.15, 48.39], [-4.71, 0.18, 47.49], [-1.46, 2.36, 47.49], [-8.0, 1.46, 47.32], [1.86, 7.82, 47.32], [-6.23, 2.31, 47.39], [0.05, 0.23, 47.38], [-2.42, 0.22, 46.4], [-0.66, 4.48, 46.42], [-2.11, 6.78, 45.81], [-3.93, 2.57, 45.81], [-9.48, 0.17, 44.78], [0.14, 6.87, 44.79], [-3.07, 1.28, 44.79], [0.13, 3.51, 44.79], [-1.4, 2.29, 44.82], [-4.75, 0.25, 44.8], [-0.85, 4.7, 43.64], [0.95, 8.94, 43.64], [-3.67, 2.31, 43.29], [-2.3, 7.08, 43.29], [-4.66, 0.16, 42.15], [-1.46, 2.4, 42.16], [-7.87, 1.28, 42.15], [1.74, 8.0, 42.15], [-6.15, 2.24, 42.16], [0.02, 0.31, 42.14], [-2.44, 0.16, 40.94], [-0.7, 4.48, 40.94], [-2.08, 6.88, 40.74], [-3.82, 2.56, 40.74], [-9.46, 0.17, 39.52], [0.14, 6.88, 39.53], [-3.06, 1.28, 39.52], [0.14, 3.52, 39.52], [-1.34, 2.25, 39.53], [-4.77, 0.32, 39.51], [-0.83, 4.65, 38.3], [-2.3, 0.01, 38.3], [-3.68, 2.4, 38.1], [-2.21, 7.05, 38.1], [-4.65, 0.17, 36.89], [-1.45, 2.41, 36.89], [-7.85, 1.29, 36.89], [1.75, 8.01, 36.89], [-6.14, 2.25, 36.9], [0.03, 0.32, 36.87], [-2.45, 0.24, 35.74], [-0.63, 4.47, 35.73], [-2.08, 6.82, 35.39], [-3.86, 2.58, 35.4], [-9.43, 0.18, 34.28], [0.15, 6.91, 34.29], [-3.05, 1.27, 34.25], [0.14, 3.54, 34.26], [-1.36, 2.31, 34.26], [-4.71, 0.25, 34.21], [-0.82, 4.75, 33.18], [1.06, 8.96, 33.23], [-3.65, 2.32, 32.66], [-2.29, 7.1, 32.57], [-4.65, 0.18, 31.37], [-1.42, 2.26, 31.62], [-7.72, 1.16, 31.73], [-4.71, 3.64, 31.77], [-6.11, 2.28, 31.79], [-9.48, 0.23, 31.7], [-2.4, 0.33, 30.67], [-0.51, 4.49, 30.62], [-6.86, 6.64, 48.39], [0.77, 2.67, 48.39], [-7.91, 4.66, 47.49], [-4.67, 6.84, 47.49], [-1.6, 5.94, 47.32], [-4.54, 3.34, 47.32], [0.17, 6.79, 47.39], [-3.15, 4.71, 47.38], [-5.62, 4.7, 46.4], [-3.86, 8.96, 46.42], [-8.52, 2.3, 45.81], [2.48, 7.06, 45.81], [-3.08, 4.65, 44.78], [-6.27, 2.39, 44.79], [-6.27, 5.76, 44.79], [-3.07, 8.0, 44.79], [-4.6, 6.78, 44.82], [1.65, 4.74, 44.8], [-7.25, 0.22, 43.64], [-5.46, 4.46, 43.64], [-6.87, 6.8, 43.29], [0.9, 2.6, 43.29], [-7.86, 4.64, 42.15], [-4.67, 6.88, 42.16], [-1.46, 5.76, 42.15], [-4.66, 3.52, 42.15], [0.25, 6.73, 42.16], [-3.18, 4.8, 42.14], [-5.64, 4.64, 40.94], [-7.1, 0.0, 40.94], [-8.48, 2.4, 40.74], [-7.02, 7.04, 40.74], [-3.06, 4.65, 39.52], [-6.26, 2.4, 39.53], [-6.26, 5.77, 39.52], [-3.06, 8.01, 39.52], [-4.55, 6.73, 39.53], [1.63, 4.8, 39.51], [-7.24, 0.17, 38.3], [-5.5, 4.49, 38.3], [-6.88, 6.89, 38.1], [-8.62, 2.56, 38.1], [-7.85, 4.65, 36.89], [-4.65, 6.89, 36.89], [-1.45, 5.77, 36.89], [-4.65, 3.53, 36.89], [0.26, 6.73, 36.9], [-3.17, 4.81, 36.87], [-5.64, 4.72, 35.73], [-3.82, 8.94, 35.74], [-8.47, 2.36, 35.41], [-7.06, 7.06, 35.4], [-3.06, 4.67, 34.27], [-6.23, 2.38, 34.28], [-6.22, 5.77, 34.25], [-3.05, 8.03, 34.23], [-4.56, 6.79, 34.24], [1.67, 4.77, 34.2], [-7.23, 0.25, 33.22], [-5.41, 4.48, 33.19], [-6.86, 6.79, 32.59], [-8.67, 2.58, 32.63], [-7.9, 4.74, 31.67], [-4.59, 6.96, 31.46], [-1.4, 5.66, 31.72], [1.66, 8.13, 31.73], [0.24, 6.8, 31.74], [-3.13, 4.78, 31.66], [-5.69, 4.68, 30.58], [-3.72, 8.94, 30.63]], "relaxed_positions_A": [[-6.4, 3.89, 7.61], [-4.8, 8.89, 8.56], [-6.4, 6.93, 9.33], [-4.8, 2.45, 9.24], [-4.8, 4.99, 10.14], [-6.4, 1.89, 11.3], [-6.4, 8.0, 11.7], [-4.8, 4.89, 12.97], [-6.4, 2.92, 13.75], [-4.8, 7.4, 13.75], [-4.8, 0.95, 14.54], [-6.4, 6.85, 15.8], [-6.4, 3.99, 16.16], [-4.8, 0.93, 17.42], [-6.4, 7.92, 18.21], [-4.8, 3.44, 18.21], [-4.8, 5.96, 18.99], [-6.4, 2.89, 20.25], [-6.4, 0.03, 20.61], [-4.8, 5.93, 21.87], [-6.4, 3.96, 22.66], [-4.8, 8.44, 22.66], [-4.8, 1.99, 23.44], [-6.4, 7.84, 24.69], [-6.41, 5.0, 25.07], [-4.86, 1.87, 26.24], [-3.21, 8.86, 27.03], [-4.81, 4.44, 27.05], [-4.81, 6.93, 27.91], [-6.28, 3.42, 28.93], [-3.2, 3.89, 7.61], [-1.6, 8.89, 8.56], [-3.2, 6.93, 9.33], [-1.6, 2.45, 9.24], [-1.6, 4.99, 10.14], [-3.2, 1.89, 11.3], [-3.2, 8.0, 11.7], [-1.6, 4.89, 12.97], [-3.2, 2.92, 13.75], [-1.6, 7.4, 13.75], [-1.6, 0.95, 14.54], [-3.2, 6.85, 15.8], [-3.2, 3.99, 16.16], [-1.6, 0.93, 17.42], [-3.2, 7.92, 18.21], [-1.6, 3.44, 18.21], [-1.6, 5.96, 18.99], [-3.2, 2.89, 20.25], [-3.2, 0.03, 20.61], [-1.6, 5.93, 21.87], [-3.2, 3.96, 22.66], [-1.6, 8.44, 22.66], [-1.6, 1.99, 23.44], [-3.19, 7.84, 24.7], [-3.18, 5.01, 25.06], [-1.54, 1.88, 26.27], [-3.21, 0.03, 27.12], [-1.6, 4.44, 27.12], [-1.65, 6.98, 28.17], [-3.25, 2.92, 28.6], [0.0, 3.89, 7.61], [1.6, 8.89, 8.56], [0.0, 6.93, 9.33], [-8.0, 2.45, 9.24], [1.6, 4.99, 10.14], [0.0, 1.89, 11.3], [0.0, 8.0, 11.7], [1.6, 4.89, 12.97], [0.0, 2.92, 13.75], [1.6, 7.4, 13.75], [-8.0, 0.95, 14.54], [0.0, 6.85, 15.8], [0.0, 3.99, 16.16], [-8.0, 0.93, 17.42], [0.0, 7.92, 18.21], [-8.0, 3.44, 18.21], [1.6, 5.96, 18.99], [0.0, 2.89, 20.25], [0.0, 0.03, 20.61], [1.6, 5.93, 21.87], [0.0, 3.96, 22.66], [1.6, 8.44, 22.66], [-8.0, 1.99, 23.44], [-0.01, 7.89, 24.74], [-0.01, 5.02, 25.1], [-7.99, 1.91, 26.34], [-6.36, 8.87, 27.02], [-7.98, 4.52, 27.2], [1.58, 7.03, 27.9], [-0.04, 3.41, 28.9], [-3.67, 2.15, 48.43], [-2.44, 7.15, 48.43], [-4.72, 0.17, 47.53], [-1.47, 2.35, 47.54], [-8.01, 1.45, 47.37], [1.85, 7.82, 47.36], [-6.24, 2.3, 47.43], [0.04, 0.22, 47.42], [-2.43, 0.21, 46.45], [-0.67, 4.47, 46.46], [-2.12, 6.77, 45.86], [-3.94, 2.57, 45.86], [-9.49, 0.16, 44.82], [0.13, 6.86, 44.83], [-3.08, 1.27, 44.84], [0.12, 3.51, 44.83], [-1.41, 2.29, 44.87], [-4.76, 0.25, 44.85], [-0.86, 4.7, 43.68], [0.94, 8.94, 43.68], [-3.68, 2.31, 43.34], [-2.31, 7.07, 43.34], [-4.67, 0.16, 42.2], [-1.47, 2.39, 42.2], [-7.88, 1.27, 42.2], [1.73, 8.0, 42.2], [-6.16, 2.24, 42.21], [0.01, 0.31, 42.19], [-2.45, 0.16, 40.98], [-0.71, 4.48, 40.98], [-2.09, 6.88, 40.78], [-3.83, 2.55, 40.78], [-9.47, 0.16, 39.56], [0.13, 6.88, 39.57], [-3.07, 1.28, 39.57], [0.13, 3.52, 39.57], [-1.35, 2.24, 39.57], [-4.78, 0.31, 39.55], [-0.84, 4.64, 38.35], [-2.3, -0.0, 38.35], [-3.69, 2.4, 38.15], [-2.22, 7.04, 38.15], [-4.66, 0.16, 36.93], [-1.46, 2.4, 36.94], [-7.86, 1.28, 36.93], [1.74, 8.0, 36.93], [-6.15, 2.24, 36.94], [0.02, 0.32, 36.92], [-2.46, 0.24, 35.79], [-0.64, 4.46, 35.77], [-2.08, 6.82, 35.43], [-3.87, 2.58, 35.44], [-9.44, 0.17, 34.32], [0.14, 6.9, 34.32], [-3.06, 1.26, 34.29], [0.13, 3.53, 34.29], [-1.37, 2.3, 34.3], [-4.72, 0.25, 34.26], [-0.83, 4.74, 33.21], [1.05, 8.95, 33.28], [-3.67, 2.32, 32.7], [-2.3, 7.08, 32.63], [-4.66, 0.18, 31.43], [-1.44, 2.27, 31.64], [-7.74, 1.14, 31.78], [-4.73, 3.63, 31.8], [-6.15, 2.29, 31.83], [-9.48, 0.23, 31.74], [-2.41, 0.34, 30.72], [-0.5, 4.48, 30.65], [-6.87, 6.63, 48.43], [0.76, 2.66, 48.43], [-7.92, 4.65, 47.53], [-4.68, 6.83, 47.54], [-1.61, 5.93, 47.37], [-4.55, 3.33, 47.36], [0.16, 6.78, 47.43], [-3.16, 4.7, 47.42], [-5.63, 4.7, 46.45], [-3.87, 8.96, 46.46], [-8.53, 2.29, 45.86], [2.47, 7.05, 45.86], [-3.09, 4.64, 44.82], [-6.27, 2.38, 44.83], [-6.28, 5.75, 44.84], [-3.08, 7.99, 44.83], [-4.61, 6.77, 44.87], [1.64, 4.73, 44.85], [-7.26, 0.21, 43.68], [-5.46, 4.45, 43.68], [-6.88, 6.79, 43.34], [0.89, 2.59, 43.34], [-7.87, 4.64, 42.2], [-4.68, 6.87, 42.2], [-1.47, 5.75, 42.2], [-4.67, 3.51, 42.2], [0.24, 6.72, 42.21], [-3.19, 4.79, 42.19], [-5.65, 4.64, 40.98], [-7.11, -0.0, 40.98], [-8.49, 2.39, 40.78], [-7.03, 7.03, 40.78], [-3.07, 4.64, 39.56], [-6.27, 2.4, 39.57], [-6.27, 5.76, 39.57], [-3.07, 8.0, 39.57], [-4.55, 6.72, 39.57], [1.62, 4.79, 39.55], [-7.25, 0.16, 38.35], [-5.51, 4.48, 38.35], [-6.89, 6.88, 38.15], [-8.63, 2.56, 38.15], [-7.86, 4.65, 36.93], [-4.66, 6.88, 36.94], [-1.46, 5.76, 36.93], [-4.66, 3.52, 36.93], [0.25, 6.73, 36.94], [-3.18, 4.8, 36.92], [-5.65, 4.72, 35.77], [-3.83, 8.93, 35.79], [-8.48, 2.35, 35.45], [-7.07, 7.06, 35.44], [-3.06, 4.67, 34.3], [-6.23, 2.37, 34.31], [-6.22, 5.77, 34.29], [-3.06, 8.02, 34.27], [-4.57, 6.78, 34.29], [1.66, 4.77, 34.24], [-7.24, 0.26, 33.28], [-5.41, 4.49, 33.22], [-6.86, 6.79, 32.63], [-8.69, 2.58, 32.68], [-7.89, 4.71, 31.72], [-4.6, 6.94, 31.48], [-1.39, 5.66, 31.74], [1.65, 8.14, 31.78], [0.23, 6.8, 31.77], [-3.13, 4.76, 31.68], [-5.71, 4.66, 30.59], [-3.73, 8.92, 30.69]], "largest_force_eV_per_A": 0.071}, "notes_on_the_results": {"warnings": ["Alone, the slab of RuSb₂ has states deep in its gap, as a face that isn't fully reconstructed does. Its bare levels, the dipole and the work may therefore be far from a real surface's, and so may the line-up where the crystals hardly bond.", "In the slab of LaAlO₃, the elements' potentials have shifted from the bulk's by amounts that differ by 0.28 eV, and their mean places its edges.", "LaAlO₃'s bare levels, and so the dipole, are those of its partly filled plane, and may be far from a real surface's. So may the line-up, where the crystals hardly bond.", "The joined cell has next to no gap in r²SCAN, so the offsets depend on how the states there are filled."]}, "run_times": ["structure search with the learned potential PET-MAD and D3 (230 atoms): 854 s on 16 vCPUs (AMD EPYC).", "r²SCAN+rVV10 potentials and edges of a bulk crystal in our DFT code, 2 runs (6 to 10 atoms): 5 to 9 s each on 16 vCPUs (AMD EPYC, Intel Xeon).", "HSE06 band edges of a bulk crystal in our DFT code, 2 runs (6 to 10 atoms): 6 to 38 s each on 16 vCPUs (AMD EPYC, Intel Xeon).", "r²SCAN+rVV10 relaxation of a slab in our DFT code, 7 runs (90 to 230 atoms): 108 to 1,902 s each on 16 vCPUs (Intel Xeon).", "r²SCAN+rVV10 single point of a slab in our DFT code, 3 runs (230 atoms): 512 to 678 s each on 60 vCPUs (Intel Xeon).", "r²SCAN+rVV10 single point of a slab in our DFT code, 4 runs (90 to 140 atoms): 150 to 263 s each on 16 vCPUs (AMD EPYC, Intel Xeon)."]}